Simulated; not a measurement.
{"formula": "Rb2CmO3", "space_group": "C2/m", "property": "plasma frequency and Fermi velocity", "method": {"name": "r²SCAN", "program": "The DFT code and BoltzTraP2 26.3.1", "known_error": "In our tests on 28 metals, its plasma frequencies missed the measured ones by 13% in the median and were mostly too high, most of all in the magnets Fe and FeSn, at 1.7 and 2.6 times the measured."}, "notes": ["BoltzTraP2 interpolated the bands from 728 irreducible k-points. The sums over the Fermi surface are at 300 K, without spin–orbit coupling. The plasma frequency is Drude's, unscreened. All electrons are taken to have one mean free path λ, which isn't calculated. Correlations that make electrons heavier are left out.", "In reality an actinide's 5f bands are much changed by spin–orbit coupling and by correlation, which are left out, so these figures are only a rough guide wherever those bands reach the Fermi level.", "These are the figures of the magnetic order that is given, and can change much with that order.", "The remaining notes are on the crystal's structure and ground state.", "Nearly all the compounds of Cm from which the hull is built are copies of like elements' compounds, so a missing competing phase is likelier than usual.", "A partly filled 5f shell has several states in r²SCAN, and a calculation can end in one that is up to 0.1 eV per atom above the lowest, with another gap and another ranking of the magnetic orders.", "The ground state's moments on curium are the spins alone, without the orbital moments that spin–orbit coupling brings. The real moments on curium, and their order, may be quite different, or they may vanish.", "r²SCAN can choose the wrong magnetic order in a metal."], "caution": "The crystal's structure or ground state is in some doubt; see the notes after the results.", "structure": {"cell": {"a": 6.321, "b": 10.907, "c": 6.92, "beta": 108.16}, "sites": [["Rb", "2a", 0, 0, 0], ["Rb", "2d", 0, 0.5, 0.5], ["Rb", "4g", 0, 0.3448, 0], ["Cm", "4h", 0, 0.1672, 0.5], ["O", "4i", 0.1673, 0, 0.6858], ["O", "8j", 0.2347, 0.1992, 0.3104]], "relaxed_in": "r²SCAN", "starting_structure": "a guess, made by putting other elements into another crystal's structure, with its cell estimated from like compounds, by learned potentials and a fit to DFT's volumes"}, "values": {"plasma_frequency_eV": 0.84, "rms_fermi_velocity_1e5_m_per_s": 1.01, "resistivity_times_mean_free_path_1e-16_ohm_m2": 82.4, "lowest_plasma_frequency_eV": 0.67, "highest_plasma_frequency_eV": 0.91, "resistivity_times_mean_free_path_along_best_axis_1e-16_ohm_m2": 71.9, "resistivity_times_mean_free_path_along_worst_axis_1e-16_ohm_m2": 107, "spin_polarisation_of_current_percent": 100}, "ground_state": {"method": "r²SCAN", "program": "dft", "energy_above_hull_meV_per_atom": 8, "magnetic_order": "ferromagnetic"}, "notes_on_the_results": {"notes": ["The plasma frequency is 0.67 eV at 5° from the normal to the ab plane and 0.91 across that direction, with a root mean square of 0.84.", "The resistivity times λ is 71.9 × 10⁻¹⁶ Ω m² along b, 76.3 at 6° from the normal to the bc plane and 107 at 6° from c, with a harmonic mean of 82.4.", "The mean plasma frequency is 0.84 eV for the majority spin and 0.00 eV for the minority spin, which add in squares. In these sums the two spins have 0.50 and 0.00 states per eV and atom. With one relaxation time, the current's spin polarisation is 100%, in favour of the majority spin.", "The remaining notes are on the crystal's structure and ground state.", "r²SCAN puts the filled 5f levels of curium too high and the empty ones too low, which can close a gap, and then makes its magnetic order unreliable. Such salts are usually insulators, so the real crystal may well have a gap."]}, "run_times": {"this_property": ["r²SCAN single point with band energies, 6 runs (12 atoms, 450 k-points, spin-polarised): from 99 s (bands at 320 k-points) to 3.0 min (bands at 364 k-points) on 16 vCPUs (Intel Xeon), summing to 13 min.", "BoltzTraP2, band interpolation and Boltzmann transport, 3 runs (12 atoms, 5 bands): from 2 s (107 irreducible k-points) to 3 s (728 irreducible k-points) on 4 vCPUs (AMD EPYC), summing to 8 s.", "Together these used 3.6 vCPU-hours."]}}